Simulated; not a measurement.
{"formula": "LaPt4Al6", "space_group": "P-6m2", "property": "Bader charges", "method": {"name": "r²SCAN, with Bader's analysis of the density", "program": "our DFT code", "known_error": "In our tests on over 100 crystals, our DFT code's and VASP's mean charges of an element differed by 0.01 e in the median, and by about 0.3 e at most, in perchlorates, where our DFT code's match a calculation with all the electrons."}, "notes": ["Sites are numbered by element in the order of the structure's list, and are given only where an element's atoms differ by 0.05 e or more.", "A Bader charge is not an oxidation state: in a salt it's usually smaller, and in an alloy it also counts how the atoms share the space.", "Our own script averages the atoms' charges, and gives any maximum of the density on a bond between two like atoms of a non-metal or metalloid to those atoms.", "Electrons between the atoms, as in an electride, count as an atom's unless the density has a maximum there.", "The values leave out spin–orbit coupling."], "values": {"mean_charges_e": {"La": 1.62, "Pt": -3.25, "Al": 1.89}, "charges_of_unlike_sites_e": {"Pt1": -4.41, "Pt2": -2.86}, "mean_basin_volumes_Å3": {"La": 20.8, "Pt": 31.4, "Al": 6.8}}, "structure": {"cell": {"a": 7.289, "c": 4.072}, "sites": [["La", "1a", 0, 0, 0], ["Pt", "1c", "1/3", "2/3", 0], ["Pt", "3k", 0.7983, 0.2017, 0.5], ["Al", "3j", 0.5334, 0.4666, 0], ["Al", "3k", 0.2022, 0.7978, 0.5]], "relaxed_in": "r²SCAN", "starting_structure": "a guess, made by putting other elements into another crystal's structure, and relaxing or resizing it with learned potentials"}, "ground_state": {"method": "r²SCAN", "program": "our DFT code", "energy_above_hull_meV_per_atom": 12, "magnetic_order": "none"}, "run_times": {"this_property": ["Our DFT code, r²SCAN single point with Bader charges (11 atoms, 588 k-points): 34 s on 4 vCPUs (AMD EPYC)."]}}